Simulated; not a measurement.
{"formula": "RbAlSi", "space_group": "P4/nmm", "property": "orbital make-up of the electronic states", "method": {"name": "r²SCAN, with Löwdin's projections of the states", "program": "our DFT code", "known_error": "In our tests on 61 crystals, our DFT code and VASP agreed within 0.05 eV on a centre and 1 point on a share nine times in ten, but another choice of orbitals often changes a share by 10 to 60% of itself, and typically moves a centre by 0.1 eV, or by 0.3 for an early metal's d and 0.7 for a metal's p."}, "notes": ["Our DFT code projects the states on free atoms' orbitals, made orthogonal by Löwdin's method, and our own script averages over energy, so counts and shares are approximate.", "A shell's centre is the mean energy of the middle 80% of its filled states, over all its element's atoms, and its marks are the means around their 10% and 90% points. Its count includes its share of the bonds, so a formally empty shell has one too.", "Energies are from the Fermi level, and states are counted down to −17 eV. A shell may have gaps between its marks, so its centre is a mean and needn't be a level. Weight in a distant band can pull a mark far out, and the centre too.", "Densities of states are of both spins, and are converged to about 5%, except beside narrow peaks and in dips. Those at the Fermi level are averaged over about 0.1 eV, so beside a steep edge they take in its tail.", "The empty d shell of Rb isn't projected on, though those of Ca, Sr and Ba are. So the other atoms' figures take in part of that weight, and can read up to about a fifth higher than they would beside one of those three.", "The rest of the states lies in shells that aren't named, such as most elements' outer s, or in no orbital, as between the atoms. Most metals' empty p shells aren't projected on, so their neighbours' counts and shares take in part of that weight.", "These states are calculated without spin–orbit coupling, which would split Rb 4p."], "values": {"filled_shells": {"Rb 4p": {"electrons_per_atom": 6.0, "centre_eV": -12.61, "lower_mark_eV": -12.8, "upper_mark_eV": -12.4}, "Al 3p": {"electrons_per_atom": 1.9, "centre_eV": -4.32, "lower_mark_eV": -8.9, "upper_mark_eV": -1.2}, "Si 3p": {"electrons_per_atom": 3.4, "centre_eV": -2.13, "lower_mark_eV": -5.4, "upper_mark_eV": -0.5}}, "states_at_the_fermi_level_per_eV_per_atom": 0.16, "mean_states_per_eV_per_atom_in_ranges_from_the_fermi_level": {"−1.5 to 0 eV": 0.45, "−0.3 to 0 eV": 0.17, "0 to 0.3 eV": 0.089, "0 to 1.5 eV": 0.16}, "shares_at_the_fermi_level_percent": {"Si 3p": 68, "Al 3p": 11, "the rest": 20}, "states_at_the_fermi_level_per_eV_per_atom_of_its_element": {"Al 3p": 0.052, "Si 3p": 0.32}}, "structure": {"origin_choice": 2, "cell": {"a": 4.296, "c": 8.813}, "sites": [["Rb", "2c", 0.25, 0.25, 0.3446], ["Al", "2a", 0.75, 0.25, 0], ["Si", "2c", 0.25, 0.25, 0.8354]], "relaxed_in": "r²SCAN", "starting_structure": "a guess, made by putting other elements into another crystal's structure, and relaxing or resizing it with learned potentials"}, "ground_state": {"method": "r²SCAN", "program": "our DFT code", "energy_above_hull_meV_per_atom": 0, "magnetic_order": "none"}, "notes_on_the_results": {"notes": ["Within 1.5 eV of the Fermi level the density of states, per eV and atom and averaged over about 0.1 eV, is highest (0.67) at the lower end of that range. Within 1.5 eV of the Fermi level it is lowest (0.057) at +0.35 eV."]}, "run_times": {"this_property": ["Our DFT code, r²SCAN single point with density of states (6 atoms, 256 k-points, 1,800-point k-mesh for the density of states): 24 s on 4 vCPUs (Intel Xeon)."]}}